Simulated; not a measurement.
{"material": "F-43m SiGe(110) on Pna2₁ CdP₂(100)", "family": "junctions of semiconductors and insulators", "design": {"substrate": "CdP2", "film": "SiGe", "fit": 1}, "method": "One abrupt interface between two stoichiometric slabs in vacuum, at 0 K, with the film strained to the substrate. Indices are on the axes of each space group's standard setting. Each crystal was relaxed beforehand in r²SCAN+rVV10 in VASP. The learned potential PET-MAD ranked its faces and endings, and with D3 chose the arrangement, and but for magnetic metals and some other magnets set the film's thinning and inner displacements and each slab's far face, which DFT holds as they are. r²SCAN+rVV10 in our DFT code (PAW, 480 eV, dipole correction) relaxed up to 6 Å on each side of the interface, and the same atoms of each slab alone, for up to three pairs of endings. The values are those of the pair with the highest work of separation less the cost of its two cuts, which is the potential's less what the bare slabs gain in DFT. Band edges are those of the unstrained bulk crystals in HSE06, plus any spin–orbit shift from r²SCAN in VASP, lined up by the atoms' potentials in each slab's middle, and followed to the interface along any field there.", "check_against_measurements": {"summary": "The valence offsets were compared with published measurements on 103 pairs, whatever face was measured, and the conduction offsets on 40, many of them derived from measured gaps. They were 0.91 and 0.93 eV off (root mean square). Half of the valence offsets were within 0.38 eV, but 19 missed by over 1 eV, and the worst by 3.9 eV. Sorted afterwards, those with a face that is said to be made neutral by a partly filled plane, or with a warning of a field, did no better than predicting no change, and those with a gap of over 6 eV were about 1.2 eV off. The work and the dipole are unchecked. About a fifth of the library was added after this comparison: most of its magnets, ordered alloys and semimetals, every crystal of over 24 atoms, and those with Pr, Nd or a noble gas.", "properties": {"valence offset": {"bar": "missed, with a mean error in a change of 0.92 eV, against a bar of 0.35 and 1.76 for predicting no change", "least_change_taken_as_resolved": "0.95 eV"}, "conduction offset": {"bar": "missed, with a mean error in a change of 0.70 eV, against a bar of 0.35 and 1.42 for predicting no change", "least_change_taken_as_resolved": "0.95 eV"}}}, "known_limit": "Our DFT code often warns that a k-mesh, which is shifted off Γ, lacks the crystal's symmetry. For 107 bulk crystals with that warning, the HSE06 gaps were within 0.1 eV of VASP's. Its effect on the slabs is untested.", "warnings": ["Nothing tests how far the two crystals would react in time, or whether this interface could be grown. Other faces, endings or oxygen contents can give very different values."], "caution": "Some of these results are doubtful; see the notes after them.", "substrate": {"formula": "CdP2", "space_group": "Pna2_1", "lattice_lengths_A": [9.919, 5.402, 5.17], "face": "(100)", "cells_in_the_ending": 1, "outer_planes_before_relaxing": "Cd, P at 0.3 Å, P₂ at 1.5 Å, P at 2.7 Å", "on_the_relaxed_bare_face": "each element's outermost atom lies at a depth of 0.0 Å for P and 0.3 Å for Cd", "hse06_gap_eV": 2.12, "r2scan_rvv10_gap_without_spin_orbit_coupling_eV": 1.6, "spin_orbit_coupling_included": true, "bare_ionisation_energy_eV": 5.06, "bare_electron_affinity_eV": 2.94}, "film": {"formula": "SiGe", "space_group": "F-43m", "lattice_lengths_A": [5.53, 5.53, 5.53], "face": "(110)", "cells_in_the_ending": 1, "outer_planes_before_relaxing": "SiGe, SiGe at 2.0 Å", "on_the_relaxed_bare_face": "each element's outermost atom lies at a depth of 0.0 Å for Ge and 0.8 Å for Si", "note": "The lattice lengths are the unstrained crystal's, and the bare levels the strained film's.", "hse06_gap_eV": 1.01, "r2scan_rvv10_gap_without_spin_orbit_coupling_eV": 0.72, "spin_orbit_coupling_included": true, "bare_ionisation_energy_eV": 5.18, "bare_electron_affinity_eV": 4.17}, "fit": "4 cells of SiGe(110) on 3 of CdP₂(100), with [001] along [010], in 83.8 Å² and 176 atoms; the film is strained by −0.9% and −2.3% in the plane and +1.2% along its normal", "values": {"valence_offset_eV": 0.97, "conduction_offset_eV": -0.13, "work_of_separation_J_per_m2": 1.3, "shortest_distance_across_A": 2.33, "interface_dipole_eV": 1.09, "alignment": "between types I and II, as the two conduction edges are nearly level"}, "standard_errors": {}, "definitions": {"valence_offset_eV": "The film's valence edge less the substrate's.", "conduction_offset_eV": "The film's conduction edge less the substrate's.", "work_of_separation_J_per_m2": "The energy to part the interface into two relaxed slabs, with the film still strained.", "shortest_distance_across_A": "The shortest distance between an atom of the substrate and one of the film.", "interface_dipole_eV": "How far joining raises the film's levels against the substrate's, from where a common vacuum level puts them."}, "search": ["the learned potential PET-MAD, with D3's dispersion, relaxed 32 placings, and has a work of separation of 1.37 J/m² for this one", "CdP₂ ends, before relaxing and in one cell of its face, in Cd, P at 0.3 Å, P₂ at 1.5 Å, P at 2.7 Å", "SiGe ends, before relaxing and in one cell of its face, in SiGe, SiGe at 2.0 Å", "the far face of SiGe, away from the interface, is capped with hydrogen, which the count of atoms includes"], "other_endings": [], "bonding": "shortest distance across 2.33 Å (Si–P, the film's atom first); contacts within 1.17 times their covalent radii and 0.7 Å of both atoms' shortest: Si–P 3.6 per nm² at 2.33–2.38 Å, Ge–Cd 4.8 per nm² at 2.52–3.03 Å, Si–Cd 1.2 per nm² at 2.91 Å", "structure": {"cell_A": [[0.0, 5.402, 0.0], [-15.51, 0.0, 0.0], [0.0, 0.0, 56.0]], "symbols": "Cd P P P P Cd Cd P P P P Cd Cd P P P P Cd Cd P P P P Cd Cd P P P P Cd Cd P P P P Cd Cd P P P P Cd Cd P P P P Cd Cd P P P P Cd Cd P P P P Cd Cd P P P P Cd Cd P P P P Cd Ge Si Ge Si Ge Si Ge Si Ge Si Ge Si Ge Si Ge Si Ge Si Ge Si Ge Si Ge Si H H Ge Si Ge Si Ge Si Ge Si Ge Si Ge Si Ge Si Ge Si Ge Si Ge Si Ge Si Ge Si H H Ge Si Ge Si Ge Si Ge Si Ge Si Ge Si Ge Si Ge Si Ge Si Ge Si Ge Si Ge Si H H Ge Si Ge Si Ge Si Ge Si Ge Si Ge Si Ge Si Ge Si Ge Si Ge Si Ge Si Ge Si H H", "substrate_atoms": 72, "positions_from_the_learned_potential_A": [[-7.55, 0.64, 7.0], [-5.82, 2.5, 6.72], [-6.93, 3.84, 8.01], [-9.63, 1.5, 8.16], [-8.55, 3.02, 9.27], [-10.33, 4.85, 9.61], [-7.75, 2.16, 11.5], [-5.96, 0.32, 11.83], [-6.98, 4.18, 12.96], [-9.57, 1.23, 13.08], [-8.55, 5.08, 14.21], [-10.34, 3.24, 14.54], [-7.75, 0.54, 16.46], [-5.96, 2.38, 16.79], [-6.98, 3.93, 17.92], [-9.57, 1.48, 18.04], [-8.55, 3.02, 19.17], [-10.34, 4.86, 19.5], [-7.73, 2.17, 21.34], [-6.0, 0.36, 21.66], [-7.06, 4.25, 22.74], [-9.55, 1.26, 22.85], [-8.63, 5.08, 24.01], [-10.41, 3.24, 24.28], [-2.38, 0.64, 7.0], [-0.65, 2.5, 6.72], [-1.76, 3.84, 8.01], [-4.46, 1.5, 8.16], [-3.38, 3.02, 9.27], [-5.16, 4.85, 9.61], [-2.58, 2.16, 11.5], [-0.79, 0.32, 11.83], [-1.81, 4.18, 12.96], [-4.4, 1.23, 13.08], [-3.38, 5.08, 14.21], [-5.17, 3.24, 14.54], [-2.58, 0.54, 16.46], [-0.79, 2.38, 16.79], [-1.81, 3.93, 17.92], [-4.4, 1.48, 18.04], [-3.38, 3.02, 19.17], [-5.17, 4.86, 19.5], [-2.44, 2.2, 21.46], [-0.67, 0.29, 21.93], [-1.77, 4.19, 23.08], [-4.36, 1.16, 22.86], [-3.69, 4.92, 24.09], [-5.43, 3.06, 24.24], [-12.72, 0.64, 7.0], [-10.99, 2.5, 6.72], [-12.1, 3.84, 8.01], [-14.8, 1.5, 8.16], [-13.72, 3.02, 9.27], [-15.5, 4.85, 9.61], [-12.92, 2.16, 11.5], [-11.13, 0.32, 11.83], [-12.15, 4.18, 12.96], [-14.74, 1.23, 13.08], [-13.72, 5.08, 14.21], [-15.51, 3.24, 14.54], [-12.92, 0.54, 16.46], [-11.13, 2.38, 16.79], [-12.15, 3.93, 17.92], [-14.74, 1.48, 18.04], [-13.72, 3.02, 19.17], [-15.51, 4.86, 19.5], [-13.03, 2.19, 21.45], [-11.15, 0.4, 21.65], [-12.13, 4.24, 22.75], [-14.67, 1.31, 23.21], [-13.48, 5.09, 24.22], [-0.07, 3.42, 24.87], [-0.49, 4.4, 48.06], [-2.43, 3.05, 48.08], [-14.06, 1.71, 46.11], [-0.49, 0.34, 46.11], [-0.49, 4.41, 44.13], [-14.06, 3.05, 44.13], [-14.06, 1.71, 42.15], [-0.49, 0.34, 42.15], [-0.49, 4.41, 40.17], [-14.06, 3.04, 40.17], [-14.06, 1.71, 38.19], [-0.49, 0.34, 38.19], [-0.49, 4.41, 36.21], [-14.06, 3.04, 36.21], [-14.06, 1.71, 34.23], [-0.49, 0.34, 34.23], [-0.49, 4.41, 32.25], [-14.06, 3.04, 32.25], [-14.03, 1.69, 30.34], [-0.5, 0.39, 30.35], [-0.53, 4.42, 28.47], [-14.1, 3.09, 28.46], [-14.26, 1.8, 26.54], [-0.52, 0.24, 26.45], [-0.49, 5.33, 49.28], [-2.42, 2.13, 49.25], [-4.36, 4.4, 48.06], [-6.3, 3.05, 48.08], [-2.42, 1.71, 46.11], [-4.37, 0.34, 46.11], [-4.37, 4.41, 44.13], [-2.43, 3.05, 44.13], [-2.43, 1.71, 42.15], [-4.37, 0.34, 42.15], [-4.37, 4.41, 40.17], [-2.43, 3.04, 40.17], [-2.43, 1.71, 38.19], [-4.37, 0.34, 38.19], [-4.37, 4.41, 36.21], [-2.43, 3.04, 36.21], [-2.43, 1.71, 34.23], [-4.37, 0.34, 34.23], [-4.37, 4.41, 32.25], [-2.43, 3.04, 32.25], [-2.47, 1.69, 30.31], [-4.39, 0.3, 30.22], [-4.28, 4.37, 28.2], [-2.38, 2.97, 28.33], [-2.23, 1.91, 26.21], [-4.08, 0.43, 26.25], [-4.36, 5.33, 49.28], [-6.3, 2.13, 49.25], [-8.24, 4.4, 48.06], [-10.18, 3.05, 48.08], [-6.3, 1.71, 46.11], [-8.24, 0.34, 46.11], [-8.24, 4.41, 44.13], [-6.31, 3.05, 44.13], [-6.31, 1.71, 42.15], [-8.25, 0.34, 42.15], [-8.25, 4.41, 40.17], [-6.31, 3.04, 40.17], [-6.31, 1.71, 38.19], [-8.25, 0.34, 38.19], [-8.25, 4.41, 36.21], [-6.31, 3.04, 36.21], [-6.31, 1.71, 34.23], [-8.25, 0.34, 34.23], [-8.25, 4.41, 32.25], [-6.31, 3.04, 32.25], [-6.31, 1.72, 30.24], [-8.24, 0.31, 30.18], [-8.24, 4.37, 28.12], [-6.26, 3.0, 28.2], [-6.17, 1.67, 26.23], [-8.24, 0.48, 26.17], [-8.24, 5.33, 49.28], [-10.17, 2.13, 49.25], [-12.12, 4.4, 48.06], [-14.06, 3.05, 48.08], [-10.18, 1.71, 46.11], [-12.12, 0.34, 46.11], [-12.12, 4.41, 44.13], [-10.18, 3.05, 44.13], [-10.19, 1.71, 42.15], [-12.12, 0.34, 42.15], [-12.12, 4.41, 40.17], [-10.19, 3.04, 40.17], [-10.19, 1.71, 38.19], [-12.12, 0.34, 38.19], [-12.12, 4.41, 36.21], [-10.19, 3.04, 36.21], [-10.19, 1.71, 34.23], [-12.12, 0.34, 34.23], [-12.12, 4.41, 32.25], [-10.19, 3.04, 32.25], [-10.17, 1.72, 30.26], [-12.1, 0.32, 30.23], [-12.18, 4.44, 28.18], [-10.24, 3.04, 28.25], [-10.29, 1.73, 26.28], [-12.36, 0.49, 26.18], [-12.12, 5.33, 49.28], [-14.05, 2.13, 49.25]], "relaxed_positions_A": [[-7.55, 0.64, 7.0], [-5.82, 2.5, 6.72], [-6.93, 3.84, 8.01], [-9.63, 1.5, 8.16], [-8.55, 3.02, 9.27], [-10.33, 4.85, 9.61], [-7.75, 2.16, 11.5], [-5.96, 0.32, 11.83], [-6.98, 4.18, 12.96], [-9.57, 1.23, 13.08], [-8.55, 5.08, 14.21], [-10.34, 3.24, 14.54], [-7.75, 0.54, 16.46], [-5.96, 2.38, 16.79], [-6.98, 3.93, 17.92], [-9.57, 1.48, 18.04], [-8.55, 3.02, 19.17], [-10.34, 4.86, 19.5], [-7.72, 2.16, 21.34], [-5.97, 0.36, 21.66], [-7.07, 4.25, 22.72], [-9.54, 1.29, 22.87], [-8.64, 5.07, 24.01], [-10.42, 3.26, 24.31], [-2.38, 0.64, 7.0], [-0.65, 2.5, 6.72], [-1.76, 3.84, 8.01], [-4.46, 1.5, 8.16], [-3.38, 3.02, 9.27], [-5.16, 4.85, 9.61], [-2.58, 2.16, 11.5], [-0.79, 0.32, 11.83], [-1.81, 4.18, 12.96], [-4.4, 1.23, 13.08], [-3.38, 5.08, 14.21], [-5.17, 3.24, 14.54], [-2.58, 0.54, 16.46], [-0.79, 2.38, 16.79], [-1.81, 3.93, 17.92], [-4.4, 1.48, 18.04], [-3.38, 3.02, 19.17], [-5.17, 4.86, 19.5], [-2.45, 2.22, 21.49], [-0.67, 0.34, 21.97], [-1.76, 4.24, 23.14], [-4.36, 1.17, 22.9], [-3.71, 4.91, 24.13], [-5.48, 3.06, 24.27], [-12.72, 0.64, 7.0], [-10.99, 2.5, 6.72], [-12.1, 3.84, 8.01], [-14.8, 1.5, 8.16], [-13.72, 3.02, 9.27], [-15.5, 4.85, 9.61], [-12.92, 2.16, 11.5], [-11.13, 0.32, 11.83], [-12.15, 4.18, 12.96], [-14.74, 1.23, 13.08], [-13.72, 5.08, 14.21], [-15.51, 3.24, 14.54], [-12.92, 0.54, 16.46], [-11.13, 2.38, 16.79], [-12.15, 3.93, 17.92], [-14.74, 1.48, 18.04], [-13.72, 3.02, 19.17], [-15.51, 4.86, 19.5], [-12.99, 2.2, 21.45], [-11.13, 0.41, 21.65], [-12.13, 4.26, 22.76], [-14.64, 1.35, 23.24], [-13.45, 5.12, 24.24], [-0.03, 3.43, 24.85], [-0.51, 4.36, 48.07], [-2.45, 3.02, 48.08], [-14.08, 1.68, 46.11], [-0.51, 0.31, 46.11], [-0.51, 4.37, 44.13], [-14.08, 3.01, 44.13], [-14.09, 1.67, 42.16], [-0.52, 0.31, 42.16], [-0.52, 4.37, 40.18], [-14.09, 3.01, 40.18], [-14.09, 1.67, 38.2], [-0.52, 0.31, 38.2], [-0.52, 4.37, 36.22], [-14.09, 3.01, 36.22], [-14.09, 1.67, 34.24], [-0.52, 0.31, 34.24], [-0.52, 4.37, 32.26], [-14.09, 3.01, 32.26], [-14.06, 1.64, 30.35], [-0.53, 0.37, 30.37], [-0.57, 4.36, 28.49], [-14.12, 3.08, 28.5], [-14.3, 1.79, 26.57], [-0.62, 0.3, 26.57], [-0.51, 5.3, 49.29], [-2.44, 2.1, 49.26], [-4.39, 4.36, 48.07], [-6.33, 3.02, 48.08], [-2.45, 1.68, 46.11], [-4.39, 0.31, 46.11], [-4.39, 4.37, 44.13], [-2.45, 3.01, 44.13], [-2.45, 1.67, 42.16], [-4.39, 0.31, 42.16], [-4.39, 4.37, 40.18], [-2.45, 3.01, 40.18], [-2.45, 1.67, 38.2], [-4.39, 0.31, 38.2], [-4.39, 4.37, 36.22], [-2.45, 3.01, 36.22], [-2.45, 1.67, 34.24], [-4.39, 0.31, 34.24], [-4.39, 4.37, 32.26], [-2.45, 3.01, 32.26], [-2.5, 1.65, 30.31], [-4.41, 0.26, 30.23], [-4.32, 4.33, 28.21], [-2.4, 2.91, 28.33], [-2.33, 1.92, 26.13], [-4.14, 0.4, 26.3], [-4.39, 5.3, 49.29], [-6.32, 2.1, 49.26], [-8.26, 4.36, 48.07], [-10.2, 3.02, 48.08], [-6.33, 1.68, 46.11], [-8.27, 0.31, 46.11], [-8.27, 4.37, 44.13], [-6.33, 3.01, 44.13], [-6.33, 1.67, 42.16], [-8.27, 0.31, 42.16], [-8.27, 4.37, 40.18], [-6.33, 3.01, 40.18], [-6.33, 1.67, 38.2], [-8.27, 0.31, 38.2], [-8.27, 4.37, 36.22], [-6.33, 3.01, 36.22], [-6.33, 1.67, 34.24], [-8.27, 0.31, 34.24], [-8.27, 4.37, 32.26], [-6.33, 3.01, 32.26], [-6.33, 1.68, 30.25], [-8.26, 0.28, 30.19], [-8.26, 4.35, 28.12], [-6.29, 2.97, 28.23], [-6.22, 1.66, 26.25], [-8.27, 0.45, 26.18], [-8.26, 5.3, 49.29], [-10.2, 2.1, 49.26], [-12.14, 4.36, 48.07], [-14.08, 3.02, 48.08], [-10.2, 1.68, 46.11], [-12.14, 0.31, 46.11], [-12.14, 4.37, 44.13], [-10.21, 3.01, 44.13], [-10.21, 1.67, 42.16], [-12.15, 0.31, 42.16], [-12.15, 4.37, 40.18], [-10.21, 3.01, 40.18], [-10.21, 1.67, 38.2], [-12.15, 0.31, 38.2], [-12.15, 4.37, 36.22], [-10.21, 3.01, 36.22], [-10.21, 1.67, 34.24], [-12.15, 0.31, 34.24], [-12.15, 4.37, 32.26], [-10.21, 3.01, 32.26], [-10.2, 1.7, 30.27], [-12.12, 0.3, 30.24], [-12.2, 4.43, 28.19], [-10.26, 3.02, 28.28], [-10.32, 1.73, 26.31], [-12.36, 0.48, 26.2], [-12.14, 5.3, 49.29], [-14.07, 2.1, 49.26]], "largest_force_eV_per_A": 0.046}, "notes_on_the_results": {"warnings": ["Alone, the slab of SiGe has states deep in its gap, as a face that isn't fully reconstructed does. Its bare levels, the dipole and the work may therefore be far from a real surface's, and so may the line-up where the crystals hardly bond."]}, "run_times": ["structure search with the learned potential PET-MAD and D3 (176 atoms): 254 s on 16 vCPUs (Intel Xeon).", "r²SCAN+rVV10 potentials and edges of a bulk crystal in our DFT code, 2 runs (2 to 12 atoms): 3 to 7 s each on 16 vCPUs (AMD EPYC).", "HSE06 band edges of a bulk crystal in our DFT code, 2 runs (2 to 12 atoms): 4 to 13 s each on 16 vCPUs (AMD EPYC).", "r²SCAN+rVV10 relaxation of a slab in our DFT code, 3 runs (72 to 176 atoms): 71 to 497 s each on 16 vCPUs (AMD EPYC, Intel Xeon).", "r²SCAN+rVV10 single point of a slab in our DFT code, 3 runs (72 to 176 atoms): 33 to 219 s each on 16 vCPUs (AMD EPYC, Intel Xeon)."]}